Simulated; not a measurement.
{"formula": "RaCa2(CO3)2F2", "space_group": "Cmcm", "property": "Bader charges", "method": {"name": "r²SCAN, with Bader's analysis of the density", "program": "our DFT code", "known_error": "In our tests on over 100 crystals, our DFT code's and VASP's mean charges of an element differed by 0.01 e in the median, and by about 0.3 e at most, in perchlorates, where our DFT code's match a calculation with all the electrons."}, "notes": ["A Bader charge is not an oxidation state: in a salt it's usually smaller, and in an alloy it also counts how the atoms share the space.", "Our own script averages the atoms' charges, and gives any maximum of the density on a bond between two like atoms of a non-metal or metalloid to those atoms.", "The values leave out spin–orbit coupling.", "The remaining notes are on the crystal's structure and ground state.", "Nearly all the compounds of Ra from which the hull is built are copies of like elements' compounds, so a missing competing phase is likelier than usual.", "The gap in r²SCAN is typically 20 to 30% too narrow, by our tests."], "values": {"mean_charges_e": {"Ra": 1.75, "Ca": 1.66, "C": 2.33, "O": -1.34, "F": -0.85}, "mean_basin_volumes_Å3": {"Ra": 27.7, "Ca": 11.6, "C": 2.9, "O": 14.8, "F": 15.7}}, "structure": {"cell": {"a": 12.633, "b": 5.903, "c": 9.495}, "sites": [["Ra", "4c", 0, 0.005, 0.25], ["Ca", "8e", 0.3533, 0, 0], ["C", "8g", 0.245, 0.6554, 0.25], ["O", "8g", 0.1433, 0.6268, 0.25], ["O", "16h", 0.2051, 0.1643, 0.1324], ["F", "8f", 0, 0.2691, 0.4952]], "relaxed_in": "r²SCAN", "starting_structure": "a guess, made by putting other elements into another crystal's structure, with its cell estimated from like compounds, by learned potentials and a fit to DFT's volumes"}, "ground_state": {"method": "r²SCAN", "program": "our DFT code", "energy_above_hull_meV_per_atom": 0, "magnetic_order": "none"}, "run_times": {"this_property": ["Our DFT code, r²SCAN single point with Bader charges (26 atoms, 120 k-points): 13 s on 16 vCPUs (Intel Xeon)."]}}